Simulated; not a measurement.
{"series": "Adsorption of substituted benzenes on amorphous SiO₂ with 4.1 Si–CH₃ per nm²", "what_changes": "the substituent", "about": "These values are gathered from the members' own records, and the series may have further members that aren't given here. A pair of members is compared in the methods that have both. The methods disagree on it if two put it in opposite orders, each by more than any stated margin, and it's otherwise too close to tell if one is within that margin. Signs are counted likewise. A percentage is null where the mean size is within the margin. Agreement between methods doesn't show that they're right.", "quantities": [{"quantity": "adsorption energy, in eV", "methods_and_checks": ["Plane-wave PAW DFT, with one adsorbate in a periodic slab's cell. A learned potential proposed the poses, r²SCAN+rVV10 relaxed the best, and the other functionals took its lowest structure, which they relaxed again on metals and left as it was elsewhere, so another form may be lower in them. Each value is for the lowest structure found in which the adsorbate stays whole, counted from the clean slab and the free adsorbate, and is negative for binding. A member that reacted in every start, or in effect in its lowest structure, is missing. Reactions weren't searched for and no barrier was calculated, so a member with no remark on a lower product may be only metastable too. Members can also differ in their cell, as each one's coverage shows, and unlike surfaces in their slab's thickness and in how fully they're ended."], "members": [{"member": "C6H6", "note": "0.7 per nm²; no bond to the surface, reaching below the outermost atoms; its class is unchecked against measurements", "r²SCAN+rVV10": -0.59, "rev-vdW-DF2": -0.54, "RPBE-D3": -0.6, "HSE06-D3": -0.71, "ωB97M-V": -0.66}, {"member": "aniline", "note": "0.7 per nm²; no bond to the surface, reaching below the outermost atoms; its class is unchecked against measurements", "r²SCAN+rVV10": -0.83, "rev-vdW-DF2": -0.76, "RPBE-D3": -0.78, "HSE06-D3": -0.93, "ωB97M-V": -0.92}, {"member": "PhSH", "note": "0.7 per nm²; no bond to the surface, reaching below the outermost atoms; its class is unchecked against measurements", "r²SCAN+rVV10": -0.76, "rev-vdW-DF2": -0.71, "RPBE-D3": -0.77, "HSE06-D3": -0.92, "ωB97M-V": -0.86}, {"member": "benzaldehyde", "note": "0.7 per nm²; no bond to the surface, reaching below the outermost atoms; the search also met a lower product of a reaction, at -1.89 eV in r²SCAN+rVV10; its class is unchecked against measurements", "r²SCAN+rVV10": -0.75, "rev-vdW-DF2": -0.64, "RPBE-D3": -0.62, "HSE06-D3": -0.8, "ωB97M-V": -0.85}], "agreement": {"margin": 0.05, "all methods": {"on_each_member's_sign": {"agree": 4, "disagree": 0}, "on_each_pair's_order": {"agree": 3, "disagree": 0, "too_close_to_tell": 3}}, "rev-vdW-DF2 against r²SCAN+rVV10": {"on_each_member's_sign": {"agree": 4, "disagree": 0}, "on_each_pair's_order": {"agree": 4, "disagree": 0, "too_close_to_tell": 2}, "mean_difference": 0.07, "mean_absolute_difference_as_percent_of_the_mean_size": 9.6, "mean_absolute_difference_in_changes_between_members_as_percent_of_their_mean_size": 27.4}, "RPBE-D3 against r²SCAN+rVV10": {"on_each_member's_sign": {"agree": 4, "disagree": 0}, "on_each_pair's_order": {"agree": 3, "disagree": 0, "too_close_to_tell": 3}, "mean_difference": 0.04, "mean_absolute_difference_as_percent_of_the_mean_size": 6.8, "mean_absolute_difference_in_changes_between_members_as_percent_of_their_mean_size": 65.8}, "HSE06-D3 against r²SCAN+rVV10": {"on_each_member's_sign": {"agree": 4, "disagree": 0}, "on_each_pair's_order": {"agree": 4, "disagree": 0, "too_close_to_tell": 2}, "mean_difference": -0.108, "mean_absolute_difference_as_percent_of_the_mean_size": 14.7, "mean_absolute_difference_in_changes_between_members_as_percent_of_their_mean_size": 47.9}, "ωB97M-V against r²SCAN+rVV10": {"on_each_member's_sign": {"agree": 4, "disagree": 0}, "on_each_pair's_order": {"agree": 5, "disagree": 0, "too_close_to_tell": 1}, "mean_difference": -0.09, "mean_absolute_difference_as_percent_of_the_mean_size": 12.3, "mean_absolute_difference_in_changes_between_members_as_percent_of_their_mean_size": 13.7}}}]}